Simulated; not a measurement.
{"property": "local vibrational modes of a defect", "host": "rock-salt MgO", "formula": "MgO", "defect": "Li on a site of Mg paired with N on a site of O", "symbol": "Li_Mg–N_O", "charge": "+3", "space_group_of_the_host": "Fm-3m", "series": ["Local modes of N on a site of O paired with another defect, in rock-salt MgO", "Local modes of Li_Mg–N_O in rock-salt MgO, by charge", "Local modes of Li_Mg–N_O(+3) across hosts"], "method": "Every value is calculated by DFT, and not measured, in the plane-wave PAW program VASP 6.6.1, and is in the meta-GGA r²SCAN unless it's under another method's name. The cell has 78 sites, on the lattice of r²SCAN in our DFT code, with one mean-value k-point, a cutoff of 500 eV and the PAW files Li_sv_GW, Mg, N_GW_new and O_GW_new. Its charge has a uniform background, and its forces no correction for that. Each run began with a rough one in PBEsol, from neutral atoms, whose mismatch in charge can set off a BRMIX warning there. The form and spin that it starts from were the lowest at this charge in HSE06, in a search of many sites, shapes and spins in our DFT code, on an earlier build, in which this charge is stable for some Fermi levels. That leaves out states whose carrier spreads into the host's bands. Such a search misses a lower form in about 4% of cases. r²SCAN relaxed that start, and moved each light atom (N#2 and Li#1) by ±0.02 Å along three axes. The other force constants began as the perfect supercell's in r²SCAN, with guessed springs for new bonds. Those that a local mode needs were then calculated, by further moves along it, until at least 95% of it lay along calculated moves. That analysis is by our own code. To compare methods, the screened hybrid HSE06 and the GGAs PBEsol and RPBE were each set to relax the defect in that cell, and to move it there along the highest of those modes, up to three (only the highest of a degenerate set), allowing for a small change in their shape. All keep that one lattice. Each method's own would change its values. There is no dispersion term, spin–orbit coupling, temperature or zero-point expansion of the lattice.", "lab_check": "For modes of heavier atoms, r²SCAN passed a check against 45 measured lines in semiconductors, with none in an oxide. It found no mode for one. Its harmonic values of the rest were 2.0% off on average and 9% at worst, and its changes between defects in one host were 8% off, with the right sign in 269 of the 270 that were over 3%. HSE06 was about 2% off, and PBEsol and RPBE 3 to 4% too low. Over both H and heavier atoms, 45 isotope shifts were 4.6% off. Most of the measured lines were read in abstracts, reviews and tables, and no mode in a gap of the host's bands was among them.", "known_error": "In 95 defects in oxides, nitrides and other crystals with wide gaps, a cell of about twice this size changed local modes by 0.5% on average and 2.6% at most, but for one that relaxed otherwise. A 2×2×2 k-mesh changed those of about 120 defects by 0.2% on average and 3% at most. Harder PAW files at 950 eV changed 115 defects' modes by 0.5% on average and 7% at most. Moving every atom changed three defects' by at most 0.2%. A mode near a band's edge can count as local in one cell and not in another, and one can be missed if it's weakly localised, above all in a gap, or if it lies mostly on a displaced neighbour. Under 1,000 cm⁻¹ HSE06's values, which come from its forces, are now and then rough. ", "definitions": "A local mode here lies outside the perfect crystal's phonon bands (over 1% above their top, or in a gap and 2.5% clear of them), and has at least 30% of its kinetic energy on the light atoms and their neighbours. The defect's other atoms may have modes of their own, which are given apart, and only where they were calculated and lie over 2% above the bands. The point group is that of the atoms within about 3 Å of the defect, to 0.05 Å. Modes that it makes degenerate are given as one, at their mean, since the cell's shape and its k-points can split them, and can lower the point group too. Wavenumbers are harmonic unless they're called anharmonic, and are for each element's commonest isotope. Whether a mode shows in infrared absorption or Raman scattering isn't calculated. A light atom's force constants and own wavenumbers are with every other atom held, along its three principal axes, and aren't lines of a spectrum. Its quartiles are those of the wavenumbers among which its kinetic energy along that axis is shared once all atoms move. Inside the host's bands these are rough, since they rest mostly on the perfect crystal's force constants, and are no sharp lines. A small v is a vacancy.", "structure_in_r²SCAN": {"shape": "One Li lies 0.73 Å from a 6-fold site of Mg, with 5 O at 1.84 to 2.39 Å, 1 N at 1.86 Å and 3 Mg at 2.45 Å. One N lies between the sites, with 2 O at 1.38 Å, 1 Li at 1.86 Å and 3 Mg at 2.33 to 2.44 Å. A 6-fold site of O is empty, 2.59 Å from the Li and 1.64 Å from the N. Those two atoms are 1.86 Å apart.", "point_group": "Cs", "atoms_Å": {"Li#1": "0.000 0.000 0.000", "N#2": "1.127 1.027 1.059", "O#3": "0.547 0.609 2.241", "O#4": "0.554 2.212 0.632", "O#5": "0.421 0.402 -1.745", "O#6": "0.418 -1.754 0.417", "O#7": "-1.757 0.409 0.419", "Mg#8": "2.640 0.444 2.726", "Mg#9": "2.635 2.694 0.458", "Mg#10": "0.388 2.667 2.702", "Mg#11": "-1.697 -1.709 0.436", "Mg#12": "-1.719 0.429 -1.698", "Mg#13": "0.417 -1.718 -1.700"}, "largest_force_left_eV/Å": 0.005}, "electrons_in_r²SCAN": {"net_spin_μB": 1, "moments_in_the_atoms'_spheres_μB": {"N#2": 0.5, "O#3": 0.13, "O#4": 0.13}, "least_gap_within_one_spin_at_the_k_point_eV": 2.01, "energies_of_other_net_spins_above_it_unrelaxed_eV": {"3 μB": 4.53}}, "top_of_the_host's_phonon_bands_in_r²SCAN": "703 cm⁻¹, from the force constants of a perfect cell of 160 sites. Those lack the long-range field of the longest longitudinal optical waves, which may lie higher, or in a gap. Without that field a gap among the optical bands can also close, and a mode in it then isn't listed.", "local_modes": [{"r²SCAN_wavenumber_cm⁻¹": 1031, "degeneracy": 1, "lies": "47% above the host's phonon bands", "shares_of_its_kinetic_energy": {"N#2": 0.58, "O#3": 0.2, "O#4": 0.2}, "moves_for_a_longest_of_1": {"Li#1": "0.13 0.00 0.00", "N#2": "0.69 -0.51 -0.52", "O#3": "-0.33 -0.01 0.45", "O#4": "-0.32 0.44 -0.01"}, "changes_of_bonds_with_those_moves": {"N#2–O#3": 1.1, "N#2–O#4": 1.08, "Li#1–N#2": -0.25, "N#2–Mg#8": -0.22, "N#2–Mg#9": -0.22, "N#2–Mg#10": 0.94, "Li#1–O#7": 0.13}, "direction_of_N#2's_move": "8° from a ⟨111⟩ direction", "isotopes_in_r²SCAN": [{"change": "¹⁵N in place of ¹⁴N at N#2", "wavenumber_cm⁻¹": 1011, "shift_cm⁻¹": -20.1}], "by_method_cm⁻¹": {"r²SCAN": 1031, "HSE06": 1118, "PBEsol": 1013, "RPBE": 977}, "methods'_range_as_%_of_their_mean": 13.7}, {"r²SCAN_wavenumber_cm⁻¹": 869, "degeneracy": 1, "lies": "24% above the host's phonon bands", "motion": "N#2 moves to and fro between O#3 and O#4, lengthening one distance as it shortens the other: an asymmetric stretch.", "shares_of_its_kinetic_energy": {"N#2": 0.53, "O#4": 0.17, "O#3": 0.17, "Li#1": 0.02}, "moves_for_a_longest_of_1": {"Li#1": "-0.01 -0.21 0.19", "N#2": "0.01 -0.71 0.71", "O#3": "0.24 0.19 -0.43", "O#4": "-0.25 0.44 -0.18", "O#5": "0.00 0.05 -0.02", "O#7": "0.00 0.05 -0.05", "Mg#8": "-0.10 -0.01 -0.01", "Mg#9": "0.10 0.01 0.00", "Mg#10": "0.00 -0.08 0.08"}, "changes_of_bonds_with_those_moves": {"N#2–O#3": -1.35, "N#2–O#4": 1.36, "N#2–Mg#8": -0.76, "N#2–Mg#9": 0.76, "Li#1–O#5": 0.25, "Li#1–O#6": -0.26, "Li#1–Mg#11": -0.2, "Li#1–Mg#12": 0.17}, "direction_of_N#2's_move": "0° from a ⟨110⟩ direction", "isotopes_in_r²SCAN": [{"change": "¹⁵N in place of ¹⁴N at N#2", "wavenumber_cm⁻¹": 854, "shift_cm⁻¹": -15.3}, {"change": "⁶Li in place of ⁷Li at Li#1", "wavenumber_cm⁻¹": 871, "shift_cm⁻¹": 1.7}], "by_method_cm⁻¹": {"r²SCAN": 869, "HSE06": 975, "PBEsol": 879, "RPBE": 835}, "methods'_range_as_%_of_their_mean": 15.7}, {"r²SCAN_wavenumber_cm⁻¹": 759, "degeneracy": 1, "lies": "8% above the host's phonon bands", "motion": "It's shared by Li#1 and N#2.", "shares_of_its_kinetic_energy": {"Li#1": 0.68, "N#2": 0.19}, "moves_for_a_longest_of_1": {"Li#1": "-0.56 -0.56 -0.61", "N#2": "0.27 0.18 0.18", "O#5": "0.02 0.03 0.07", "O#6": "0.03 0.05 0.04", "O#7": "0.06 0.04 0.04", "Mg#11": "0.04 0.03 -0.04", "Mg#12": "0.04 -0.04 0.03", "Mg#13": "-0.03 0.04 0.04"}, "changes_of_bonds_with_those_moves": {"Li#1–N#2": 1.37, "N#2–Mg#8": -0.25, "N#2–Mg#9": -0.25, "N#2–Mg#10": -0.14, "Li#1–O#5": -0.38, "Li#1–O#6": -0.3, "Li#1–O#7": -0.3, "Li#1–Mg#11": -0.72, "Li#1–Mg#13": -0.78, "Li#1–Mg#12": -0.78}, "direction_of_Li#1's_move": "3° from a ⟨111⟩ direction", "isotopes_in_r²SCAN": [{"change": "¹⁵N in place of ¹⁴N at N#2", "wavenumber_cm⁻¹": 754, "shift_cm⁻¹": -4.7}, {"change": "⁶Li in place of ⁷Li at Li#1", "wavenumber_cm⁻¹": 802, "shift_cm⁻¹": 43.0}], "by_method_cm⁻¹": {"r²SCAN": 759, "HSE06": 750, "PBEsol": 747, "RPBE": 759}, "methods'_range_as_%_of_their_mean": 1.5}], "light_atoms_in_r²SCAN": [{"atom": "N#2", "neighbours_Å": {"O#3": 1.382, "O#4": 1.383, "Li#1": 1.856, "Mg#8": 2.326, "Mg#9": 2.327, "Mg#10": 2.436}, "principal_axes": [{"axis": "-0.68 0.52 0.52", "force_constant_eV/Å²": 34.6, "own_wavenumber_cm⁻¹": 820, "quartiles_cm⁻¹": [320, 1030, 1030]}, {"axis": "0.00 0.71 -0.71", "force_constant_eV/Å²": 22.5, "own_wavenumber_cm⁻¹": 661, "quartiles_cm⁻¹": [110, 870, 870]}, {"axis": "0.74 0.48 0.48", "force_constant_eV/Å²": 11.9, "own_wavenumber_cm⁻¹": 481, "quartiles_cm⁻¹": [320, 390, 520]}]}, {"atom": "Li#1", "neighbours_Å": {"O#5": 1.84, "O#6": 1.851, "O#7": 1.852, "N#2": 1.856, "Mg#11": 2.448, "Mg#13": 2.453, "Mg#12": 2.453}, "principal_axes": [{"axis": "-0.62 -0.53 -0.58", "force_constant_eV/Å²": 11.5, "own_wavenumber_cm⁻¹": 669, "quartiles_cm⁻¹": [480, 760, 760]}, {"axis": "-0.65 -0.06 0.76", "force_constant_eV/Å²": 8.29, "own_wavenumber_cm⁻¹": 567, "quartiles_cm⁻¹": [420, 600, 670]}, {"axis": "0.43 -0.85 0.31", "force_constant_eV/Å²": 8.0, "own_wavenumber_cm⁻¹": 557, "quartiles_cm⁻¹": [420, 590, 650]}]}], "bonds_by_method_Å": {"mean from N#2 to O#3 and O#4": {"r²SCAN": 1.382, "HSE06": 1.358, "PBEsol": 1.38, "RPBE": 1.397}, "mean from Li#1 to O#5, O#6 and O#7": {"r²SCAN": 1.847, "HSE06": 1.844, "PBEsol": 1.845, "RPBE": 1.844}}, "host_crystal": {"primitive_cell_Å": ["2.1019 -2.1019 0.0000", "-2.1019 0.0000 -2.1019", "2.1019 2.1019 0.0000"], "supercell_matrices": {"78 sites": [[-1, 3, 1], [1, 3, 4], [4, 3, 2]]}}, "run_times": ["r²SCAN relaxation, force constants and local modes, in VASP, in the small cell (78 atoms): 6,176 s on 16 vCPUs (AMD EPYC).", "HSE06 relaxation and displacements, in VASP, in the small cell (78 atoms): 2,295 s on 32 vCPUs (AMD EPYC).", "PBEsol relaxation and displacements, in VASP, in the small cell (78 atoms): 599 s on 16 vCPUs (AMD EPYC).", "RPBE relaxation and displacements, in VASP, in the small cell (78 atoms): 465 s on 16 vCPUs (AMD EPYC).", "r²SCAN single point at another spin, in VASP, in the small cell (78 atoms): 94 s on 16 vCPUs (AMD EPYC)."]}